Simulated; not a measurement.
{"formula": "Ag2ZnF8", "space_group": "P4/mcc", "property": "effective masses", "method": {"name": "r²SCAN without spin–orbit coupling or phonons, as the bare bands' conductivity masses, averaged over each edge's carriers at 300 K", "program": "The DFT code and BoltzTraP2 26.3.1", "known_error": "We have no test on the edges of a gap that may lie between d levels, whose masses depend strongly on the functional."}, "notes": ["A carrier's mass is the harmonic mean over directions.", "The distance to the next band is the least at one k-point, among the states within 0.1 eV of the edge.", "Spin–orbit coupling splits a degenerate valence top, and can make the holes' density-of-states mass lighter.", "The remaining notes are on the crystal's structure and ground state.", "In our tests on oxides and fluorides of Cu or Ag that is beyond divalent, the gap in r²SCAN was typically 45 to 65% narrower than HSE06's, which may itself be too wide."], "caution": "Some of these results are doubtful; see the notes after them.", "values": {"electron_mass_mₑ": 2.0, "electron_masses_by_direction_mₑ": {"in the ab plane": 4.0, "along c": 0.99}, "electron_density_of_states_mass_mₑ": 2.6, "effective_density_of_conduction_states_at_300_K_per_cm3": 1e+20, "conduction_bottom_at": "M", "distance_to_the_next_conduction_band_eV": 0.0, "hole_mass_mₑ": 2.8, "hole_masses_by_direction_mₑ": {"in the ab plane": 2.9, "along c": 2.8}, "hole_density_of_states_mass_mₑ": 5.2, "effective_density_of_valence_states_at_300_K_per_cm3": 3e+20, "valence_top_at": "M", "distance_to_the_next_valence_band_eV": 0.0}, "structure": {"cell": {"a": 5.458, "c": 9.87}, "sites": [["Zn", "2a", 0, 0, 0.25], ["Ag", "4e", 0, 0.5, 0], ["F", "16n", 0.1559, 0.2953, 0.1341]], "relaxed_in": "r²SCAN", "starting_structure": "a guess, made by putting other elements into a known structure and scaling its cell"}, "ground_state": {"method": "r²SCAN", "program": "dft", "energy_above_hull_meV_per_atom": 28, "magnetic_order": "none"}, "notes_on_the_results": {"notes": ["Two bands meet at the valence top, to within 5 meV.", "HSE06 puts the valence top at Γ, so the holes' masses may differ from these.", "The gap of these bands, 1.52 eV, is well under HSE06's with spin–orbit coupling, 3.03, so their edges may be other states than the real ones, or have other shapes.", "The remaining notes are on the crystal's structure and ground state.", "The crystal lies 28 meV per atom above another structure of this formula, one built by analogy with a form of ZnAu₂F₈, in space group P2_1/c."]}, "run_times": {"this_property": ["r²SCAN single point with band energies, 3 runs (22 atoms, 36 k-points): from 9 s (bands at 1 k-point) to 15 s (bands at 30 k-points) on 4 vCPUs (AMD EPYC), summing to 35 s.", "r²SCAN single point with band energies, 4 runs (22 atoms, 36 k-points): from 18 s (bands at 246 k-points) to 27 s (bands at 320 k-points) on 16 vCPUs (AMD EPYC), summing to 87 s.", "BoltzTraP2, band interpolation and Boltzmann transport (22 atoms, 12 bands, 412 irreducible k-points): 12 s on 4 vCPUs (Intel Xeon).", "Together these used 26 vCPU-minutes."]}}